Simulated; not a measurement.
{"property": "how strain changes a point defect's energies", "host": "bixbyite In2O3", "formula": "In2O3", "defect": "C on a site of O paired with Sn on a site of In", "symbol": "C_O–Sn_In", "method": "Plane-wave PAW DFT, in a supercell of 160 sites with one k-point away from Γ, Gaussian smearing of 0.01 eV and no symmetry, at 0 K and without vibrations, dispersion or spin–orbit coupling. Each charge starts from its own lowest site, structure and spin, which a search of many sites, rebonded shapes and random moves had found in r²SCAN and HSE06, without strain and with an older build. HSE06 relaxed the atoms to 0.005 eV/Å without strain, and to 0.01 at each strain of the series. DD-r²SCAN and r²SCAN each moved the atoms again, without strain. Each method has its own lattice and elastic constants, and its cutoff's middle is 510 eV in HSE06, 570 eV in DD-r²SCAN and 570 eV in r²SCAN. DD-r²SCAN is a dielectric-dependent global hybrid on r²SCAN, whose 23.2% of exact exchange is the inverse of r²SCAN's optical permittivity. Each relaxed cell was searched for lower electronic states, with an open shell's net spin held. A strained one starts from the unstrained structure and magnetic order, so another form may come lower under strain. Dipoles come from the stress less the perfect supercell's, averaged over the defect's own symmetry. Charged formation energies have Kumagai and Oba's correction, with r²SCAN's static permittivity and its slope in the strain. Their dipoles take the band edge's own slope, in place of the program's estimated offset.", "known_error": "Against measurements, and as a share of their mean size, HSE06 missed the volumes of 12 dopants in Si, Ge, GaAs and diamond by 20% on average, the pressure shifts of 16 levels in Si, Ge, GaAs and InP by 19%, and the traceless dipoles of 6 defects in Si and diamond by 26%, with every clear sign right. Most of those levels' shifts are largely the band's own. No other host was checked, and so no oxide or nitride.", "definitions": "Strain and stress are positive in tension. The conventional cell's a lies along x and its b in the plane of x and y, and tensors are listed as xx, yy, zz, yz, xz and xy. The elastic dipole is minus the formation energy's slope in the strain, with the atoms' chemical potentials fixed. The relaxation volume is that energy's slope in the pressure, where 1 Å³ is 6.24 meV/GPa. It's the crystal's change of volume at a fixed number of sites. An atom's listed neighbours are only its nearest, and may leave out bonds that are over about a tenth longer. A charged defect's values depend on where its electrons go, and have the Fermi level tied to the valence band's top unless they name the conduction band. Where a strain splits either edge, dipoles and slopes take its mean, while the series takes the highest valence state and the lowest conduction one. Under biaxial strain the crystal is a film on the named plane with a free face, and under uniaxial stress a bar along the named direction with free sides, both by linear elasticity. Slopes are for the printed orientation under each equivalent plane or direction. The series takes at each sign the one that lowers the energy most, as if the defect could turn. Each charge is oriented and turned by itself, so the difference of two charges' printed slopes needn't be a level's. The values hold only for the printed form and its copies under the host's symmetry. Any form on an unlike site or along an unlike bond wasn't strained, though it can lie close in energy and have slopes of the other sign.", "notes": ["At the charge +2: In the search this pair lay above its separated parts at every Fermi level, so it isn't bound, and would last only while they can't move.", "By the search it can also take the charge +5 and +7, at which it wasn't strained.", "All the methods share a supercell and k-point that needn't have the host's symmetry. Where an unpaired electron has nearly equal orbitals to choose from, that can pick one or turn the dipole."], "host_crystal": {"space_group": "Ia-3", "a_b_c_Å": {"HSE06": [10.139, 10.139, 10.139], "DD-r²SCAN": [10.079, 10.079, 10.079], "r²SCAN": [10.157, 10.157, 10.157]}, "volume_per_atom_Å3": {"HSE06": 13.03, "DD-r²SCAN": 12.8, "r²SCAN": 13.1}, "bulk_modulus_GPa": {"HSE06": 171, "DD-r²SCAN": 186, "r²SCAN": 169}, "elastic_constants_in_HSE06_GPa": {"C11": 260, "C12": 127, "C44": 67}, "band_gap_eV": {"HSE06": 2.64, "DD-r²SCAN": 3.67, "r²SCAN": 1.67}, "gap_under_pressure_meV_per_GPa": {"HSE06": 37.1, "DD-r²SCAN": 35.6, "r²SCAN": 33.7}, "dipole_to_add_per_unit_charge_for_the_conduction_band_in_HSE06_eV": [6.3, 6.3, 6.3, 0.0, 0.0, 0.0]}, "states": [{"charge": 2, "net_spin_μB": 1, "structure_in_HSE06": {"point_group_within_0.04_Å": "1", "in_words": "One Sn has 5 O at 2.06 to 2.20 Å and 1 C at 2.21 Å, and lies on a site of In, which in the perfect crystal has 6 neighbours at a mean 2.19 Å. One C has 1 O at 1.39 Å, 1 In at 2.20 Å, 1 Sn at 2.21 Å and 1 In at 2.37 Å, and lies 0.84 Å from a site of O, which in the perfect crystal has 4 neighbours at a mean 2.18 Å. The host's other largest moves are O by 0.90 Å. The largest moments, in μB, are 0.42 on C and 0.24 on O.", "nearest_atoms_Å": ["C -0.10 0.96 -0.53", "Sn 0.10 -0.96 0.54", "O 0.94 1.88 -0.42", "O 1.52 -2.12 -0.40", "O 1.58 -0.01 1.63", "O -0.66 -2.47 1.77", "O -1.17 -2.03 -0.88", "In 0.26 1.50 -2.63", "O -1.18 0.18 1.92", "In -2.14 1.60 0.48"]}, "Bader_charges_and_volumes_in_HSE06": "Sn +2.33 e and 11.5 Å³; C -0.36 e and 12.6 Å³; the perfect host's In +1.97 e and 12.1 Å³; the perfect host's O -1.32 e and 13.6 Å³", "elastic_dipole_eV": {"HSE06": [3.7, 1.5, 11.1, 0.6, 3.7, -3.9], "DD-r²SCAN": [3.7, 1.2, 10.8, 0.0, 3.1, -4.2], "r²SCAN": [4.1, 1.8, 11.3, 0.4, 3.4, -3.8]}, "relaxation_volume_Å3": {"HSE06": 5.1, "DD-r²SCAN": 4.5, "r²SCAN": 5.4}, "relaxation_volume_with_the_Fermi_level_at_the_conduction_band_Å3": {"HSE06": 17.0, "DD-r²SCAN": 15.9, "r²SCAN": 16.2}, "slopes_of_the_formation_energy": {"meV_per_%_of_biaxial_strain": {"(0 0 1)": {"HSE06": 56, "DD-r²SCAN": 61, "r²SCAN": 54}, "(0 1 0)": {"HSE06": -133, "DD-r²SCAN": -133, "r²SCAN": -135}, "(1 0 0)": {"HSE06": -90, "DD-r²SCAN": -83, "r²SCAN": -91}}, "meV_per_%_of_strain_under_uniaxial_stress": {"[1 1 0]": {"HSE06": 71, "DD-r²SCAN": 76, "r²SCAN": 68}, "[1 -1 0]": {"HSE06": -33, "DD-r²SCAN": -34, "r²SCAN": -32}, "[1 0 -1]": {"HSE06": 3, "DD-r²SCAN": -5, "r²SCAN": -1}, "[1 0 1]": {"HSE06": -93, "DD-r²SCAN": -86, "r²SCAN": -91}, "[0 1 -1]": {"HSE06": -22, "DD-r²SCAN": -29, "r²SCAN": -26}, "[0 1 1]": {"HSE06": -38, "DD-r²SCAN": -29, "r²SCAN": -36}}}}, {"charge": 0, "net_spin_μB": 1, "structure_in_HSE06": {"point_group_within_0.04_Å": "1", "in_words": "One C has 1 Sn at 2.11 Å, 2 In at 2.14 to 2.18 Å and 1 In at 2.40 Å, and lies 0.16 Å from a site of O, which in the perfect crystal has 4 neighbours at a mean 2.18 Å. One Sn has 5 O at 2.08 to 2.15 Å and 1 C at 2.11 Å, and lies on a site of In, which in the perfect crystal has 6 neighbours at a mean 2.18 Å. The largest moments, in μB, are 0.56 on C and 0.10 on In.", "nearest_atoms_Å": ["C -0.44 0.63 -0.73", "Sn 0.45 -0.63 0.72", "O 1.31 -1.91 2.12", "O 1.87 -1.59 -0.55", "O 1.77 0.75 1.71", "O -0.81 -2.16 -0.11", "In 0.45 2.28 -1.76", "O -0.95 0.30 2.08", "In -2.10 -0.59 -1.45", "In -1.78 1.95 0.75"]}, "Bader_charges_and_volumes_in_HSE06": "C -1.27 e and 15.6 Å³; Sn +2.34 e and 11.2 Å³", "elastic_dipole_eV": {"HSE06": [2.9, 5.3, 2.6, 0.6, -0.4, -0.7], "DD-r²SCAN": [3.1, 5.7, 2.7, 0.6, -0.3, -0.6], "r²SCAN": [2.9, 5.4, 2.6, 0.6, -0.3, -0.5]}, "relaxation_volume_Å3": {"HSE06": 3.4, "DD-r²SCAN": 3.3, "r²SCAN": 3.4}, "slopes_of_the_formation_energy": {"meV_per_%_of_biaxial_strain": {"(0 0 1)": {"HSE06": -57, "DD-r²SCAN": -61, "r²SCAN": -58}, "(0 1 0)": {"HSE06": -4, "DD-r²SCAN": -1, "r²SCAN": -1}, "(1 0 0)": {"HSE06": -50, "DD-r²SCAN": -53, "r²SCAN": -50}}, "meV_per_%_of_strain_under_uniaxial_stress": {"[1 1 0]": {"HSE06": -10, "DD-r²SCAN": -13, "r²SCAN": -14}, "[1 -1 0]": {"HSE06": -28, "DD-r²SCAN": -29, "r²SCAN": -26}, "[1 0 -1]": {"HSE06": -6, "DD-r²SCAN": -5, "r²SCAN": -4}, "[1 0 1]": {"HSE06": 3, "DD-r²SCAN": 4, "r²SCAN": 3}, "[0 1 -1]": {"HSE06": -8, "DD-r²SCAN": -11, "r²SCAN": -10}, "[0 1 1]": {"HSE06": -25, "DD-r²SCAN": -26, "r²SCAN": -25}}}}], "levels": [{"transition": "(+2/0)", "notes": ["These charges' lowest forms are different centres, on unlike sites, along unlike axes or with their parts exchanged. So this level and its shifts hold only if the defect can move from one to the other."], "above_the_valence_band_eV": {"HSE06": 2.33, "DD-r²SCAN": 2.73, "r²SCAN": 1.52}, "growth_of_its_distance_from_the_valence_band_meV_per_GPa": {"HSE06": -5, "DD-r²SCAN": -4, "r²SCAN": -6}, "growth_of_its_distance_from_the_conduction_band_meV_per_GPa": {"HSE06": 42, "DD-r²SCAN": 39, "r²SCAN": 40}}], "agreement_of_the_methods": "Each of the defect's volumes and slopes has 3 methods. Of the 19 that aren't close to zero, they agree on every sign, and their range is a median 8% of the largest size. They agree on the order of the charges' volumes. With r²SCAN in a supercell of 320 sites with its own shape and k-point, the relaxation volume of the charge +2 is 5.3 Å³ against 5.4, which differs by 1% of the host's volume per atom. Its dipole's components change by up to 0.3 eV and its principal values by 0.2, of at most 12.7. With r²SCAN in a supercell of 320 sites with its own shape and k-point, the relaxation volume of the charge 0 is 3.4 Å³ against 3.4, which differs by 0% of the host's volume per atom. Its dipole's components change by up to 0.1 eV and its principal values by 0.0, of at most 5.6.", "series_in_HSE06": {"hydrostatic_pressure": {"volume_change_%": [-1.5, 0.0, 1.5], "pressure_GPa": [2.66, 0.0, -2.47], "band_gap_eV": [2.734, 2.637, 2.543], "charge_+2": {"change_in_formation_energy_meV": [80, 0, -82], "the_same_at_the_conduction_band_meV": [273, 0, -271], "mean_distance_from_Sn_to_its_5_nearest_O_Å": [2.112, 2.122, 2.132], "mean_distance_from_C_to_its_1_nearest_O_Å": [1.394, 1.39, 1.385]}, "charge_0": {"change_in_formation_energy_meV": [54, 0, -54], "mean_distance_from_C_to_its_1_nearest_Sn_Å": [2.104, 2.114, 2.123], "mean_distance_from_Sn_to_its_5_nearest_O_Å": [2.124, 2.134, 2.143]}, "(+2/0)_between_different_centres_above_the_valence_band_eV": [2.319, 2.332, 2.346]}, "biaxial_strain_on_(0 0 1)_unless_another_is_named": {"strain_%": [-2.0, -1.0, 0.0, 1.0, 2.0], "stress_GPa": [-5.54, -2.7, 0.0, 2.56, 4.99], "volume_change_per_unit_strain": 1.02, "band_gap_eV": [2.72, 2.685, 2.637, 2.558, 2.467], "rise_of_the_valence_top_beyond_its_mean_slope_meV": [38, 15, 0, 13, 33], "charge_+2": {"plane": ["(0 0 1)", "(0 0 1)", null, "(0 1 0)", "(0 1 0)"], "change_in_formation_energy_meV": [-91, -39, 0, -114, -238], "the_same_at_the_conduction_band_meV": [74, 56, 0, -273, -579], "mean_distance_from_Sn_to_its_5_nearest_O_Å": [2.107, 2.114, 2.122, 2.127, 2.132], "mean_distance_from_C_to_its_1_nearest_O_Å": [1.378, 1.38, 1.39, 1.376, 1.367]}, "charge_0": {"plane": ["(0 1 0)", "(0 1 0)", null, "(0 0 1)", "(0 0 1)"], "change_in_formation_energy_meV": [-8, -1, 0, -59, -120], "mean_distance_from_C_to_its_1_nearest_Sn_Å": [2.104, 2.108, 2.114, 2.123, 2.133], "mean_distance_from_Sn_to_its_5_nearest_O_Å": [2.121, 2.127, 2.134, 2.138, 2.142]}, "(+2/0)_between_different_centres_above_the_valence_band_eV": [2.374, 2.351, 2.332, 2.36, 2.391]}, "uniaxial_stress_along_[1 1 0]_unless_another_is_named": {"strain_%": [-1.0, 0.0, 1.0], "stress_GPa": [-1.81, 0.0, 1.74], "volume_change_per_unit_strain": 0.35, "band_gap_eV": [2.654, 2.637, 2.612], "rise_of_the_valence_top_beyond_its_mean_slope_meV": [5, 0, 3], "charge_+2": {"direction": ["[1 1 0]", null, "[1 0 1]"], "change_in_formation_energy_meV": [-62, 0, -96], "the_same_at_the_conduction_band_meV": [-29, 0, -147], "mean_distance_from_Sn_to_its_5_nearest_O_Å": [2.119, 2.122, 2.124], "mean_distance_from_C_to_its_1_nearest_O_Å": [1.387, 1.39, 1.376]}, "charge_0": {"direction": ["[1 0 1]", null, "[1 -1 0]"], "change_in_formation_energy_meV": [-3, 0, -29], "mean_distance_from_C_to_its_1_nearest_Sn_Å": [2.11, 2.114, 2.118], "mean_distance_from_Sn_to_its_5_nearest_O_Å": [2.133, 2.134, 2.134]}, "(+2/0)_between_different_centres_above_the_valence_band_eV": [2.362, 2.332, 2.365]}}, "run_times": ["HSE06 relaxation and search for lower states of the perfect supercell, in the DFT code (160 atoms): 33 s on one H200.", "HSE06 relaxation and search for lower states, in the DFT code, 2 runs (160 atoms): 38 to 42 s each on one H100.", "HSE06 relaxations and searches for lower states under strain of the perfect supercell, in the DFT code (160 atoms): 53 s on one H100.", "HSE06 relaxations and searches for lower states under strain of the perfect supercell, in the DFT code, 5 runs (160 atoms): 62 to 116 s each on one H200.", "HSE06 relaxations and searches for lower states under strain, in the DFT code, 2 runs (160 atoms): 242 to 280 s each on one H100.", "DD-r²SCAN relaxation and search for lower states of the perfect supercell, in the DFT code (160 atoms): 50 s on one H100.", "DD-r²SCAN relaxation and search for lower states, in the DFT code, 2 runs (160 atoms): 49 to 58 s each on one H100.", "r²SCAN relaxation and search for lower states of the perfect supercell, in the DFT code (160 atoms): 91 s on 16 vCPUs (AMD EPYC).", "r²SCAN relaxation and search for lower states, in the DFT code, 2 runs (160 atoms): 277 to 319 s each on 16 vCPUs (AMD EPYC 9755).", "r²SCAN relaxation and search for lower states of the perfect supercell, in the DFT code (320 atoms): 184 s on 32 vCPUs (AMD EPYC).", "r²SCAN relaxation and search for lower states, in the DFT code, 2 runs (320 atoms): 584 to 877 s each on 32 vCPUs (AMD EPYC 9755)."]}